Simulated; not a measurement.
{"series": "Wet etching by water, helped by H₂SO₄, with 3 further water molecules: Si–OH, with OH or OSiH₃ on the centre", "what_changes": "the number of OSiH₃ groups on the centre", "about": "These values are gathered from the members' own records, and the series may have further members that aren't given here. A pair of members is compared in the methods that have both. The methods disagree on it if two put it in opposite orders, each by more than any stated margin, and it's otherwise too close to tell if one is within that margin. Signs are counted likewise. A percentage is null where the mean size is within the margin. Agreement between methods doesn't show that they're right.", "quantities": [{"quantity": "the free-energy barrier at 25 °C, in kJ/mol, as the largest rise from the separate reactants, their complex or an intermediate", "methods_and_checks": ["Each cluster is a free molecule, whose name gives the bond that breaks after a dash, or as atoms 1 and 2 of its SMILES, and one step's rate isn't a film's etch rate. The functionals' values are def2-TZVPD single points by PySCF 2.15.1, in SMD water unless another continuum is named, on B3LYP-D4's structures, which a learned potential proposed, and with B3LYP-D4's vibrations. Any CCSD(T) is Psi4 1.11's DLPNO, with MP2's correction to the basis limit and ωB97M-V's solvation. The separate reactants are the cluster alone, and the etchant with its waters, each at 1 mol/L but for water, which is pure. Every method's barrier is along the path whose top is the lowest found by ωB97M-V, though it may start from a minimum beside that path, and every method's highest free energy is on that same path, which needn't be the lowest by the other methods. These calculations missed their check against measurements. ωB97M-V's barriers are 13 kJ/mol (17%) off on average for molecules in water, and order 49 of 53 clearly different pairs rightly, but its differences are about as far off as the measured ones are large. Against films' etch rates it's 27 kJ/mol (30%) off for Si, Ge and their compounds, and 44 (54%) too low for metals' oxides. It orders only 24 of 35 clear pairs of films rightly, and wrongly makes nitride faster than silica in dilute HF, and Ge slower than Si in H₂O₂.", "Water's own path also runs in such a bath, so a barrier above water's doesn't mean that this etchant slows the step.", "The etchant's parts start together, and the cost of bringing them together from a dilute bath is left out."], "members": [{"member": "Si(OH)₃–OH", "note": "Associative. Its zero leaves out the coming together of HSO₄⁻ and H₃O⁺ from a dilute bath, whose free energy is +13 kJ/mol by ωB97M-V at 1 mol/L, from three waters round each.", "PBE0-D3(BJ)": 65.0, "r²SCAN-D4": 59.1, "LC-ωPBE-D3(BJ)": 66.4, "ωB97M-V in C-PCM": 56.2}, {"member": "Si(OSiH₃)₃–OH", "note": "Associative. Its zero leaves out the coming together of HSO₄⁻ and H₃O⁺ from a dilute bath, whose free energy is +13 kJ/mol by ωB97M-V at 1 mol/L, from three waters round each.", "ωB97M-V": 72.7, "PBE0-D3(BJ)": 80.1, "r²SCAN-D4": 75.6, "LC-ωPBE-D3(BJ)": 73.1, "ωB97M-V in C-PCM": 69.4}]}, {"quantity": "the path's highest free energy above the separate reactants at 25 °C, in kJ/mol", "methods_and_checks": ["Each cluster is a free molecule, whose name gives the bond that breaks after a dash, or as atoms 1 and 2 of its SMILES, and one step's rate isn't a film's etch rate. The functionals' values are def2-TZVPD single points by PySCF 2.15.1, in SMD water unless another continuum is named, on B3LYP-D4's structures, which a learned potential proposed, and with B3LYP-D4's vibrations. Any CCSD(T) is Psi4 1.11's DLPNO, with MP2's correction to the basis limit and ωB97M-V's solvation. The separate reactants are the cluster alone, and the etchant with its waters, each at 1 mol/L but for water, which is pure. Every method's barrier is along the path whose top is the lowest found by ωB97M-V, though it may start from a minimum beside that path, and every method's highest free energy is on that same path, which needn't be the lowest by the other methods. These calculations missed their check against measurements. ωB97M-V's barriers are 13 kJ/mol (17%) off on average for molecules in water, and order 49 of 53 clearly different pairs rightly, but its differences are about as far off as the measured ones are large. Against films' etch rates it's 27 kJ/mol (30%) off for Si, Ge and their compounds, and 44 (54%) too low for metals' oxides. It orders only 24 of 35 clear pairs of films rightly, and wrongly makes nitride faster than silica in dilute HF, and Ge slower than Si in H₂O₂.", "Water's own path also runs in such a bath, so a barrier above water's doesn't mean that this etchant slows the step.", "The etchant's parts start together, and the cost of bringing them together from a dilute bath is left out."], "members": [{"member": "Si(OH)₃–OH", "PBE0-D3(BJ)": 65.0, "r²SCAN-D4": 59.1, "LC-ωPBE-D3(BJ)": 66.4, "ωB97M-V in C-PCM": 56.2}, {"member": "Si(OSiH₃)₃–OH", "ωB97M-V": 72.7, "PBE0-D3(BJ)": 80.1, "r²SCAN-D4": 75.6, "LC-ωPBE-D3(BJ)": 73.1, "ωB97M-V in C-PCM": 69.4}]}]}